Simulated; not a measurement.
{"material": "I-42d AgGaS₂(101) on I-42d CuGaSe₂(101)", "family": "junctions of semiconductors and insulators", "design": {"substrate": "CuGaSe2", "film": "AgGaS2", "fit": 1}, "method": "One abrupt interface between two stoichiometric slabs in vacuum, at 0 K, with the film strained to the substrate. Indices are on the axes of each space group's standard setting. Each crystal was relaxed beforehand in r²SCAN+rVV10 in VASP. The learned potential PET-MAD ranked its faces and endings, and with D3 chose the arrangement, and but for magnetic metals and some other magnets set the film's thinning and inner displacements and each slab's far face, which DFT holds as they are. r²SCAN+rVV10 in our DFT code (PAW, 480 eV, dipole correction) relaxed up to 6 Å on each side of the interface, and the same atoms of each slab alone, for up to three pairs of endings. The values are those of the pair with the highest work of separation less the cost of its two cuts, which is the potential's less what the bare slabs gain in DFT. Band edges are those of the unstrained bulk crystals in HSE06, plus any spin–orbit shift from r²SCAN in VASP, lined up by the atoms' potentials in each slab's middle, and followed to the interface along any field there.", "check_against_measurements": {"summary": "The valence offsets were compared with published measurements on 103 pairs, whatever face was measured, and the conduction offsets on 40, many of them derived from measured gaps. They were 0.91 and 0.93 eV off (root mean square). Half of the valence offsets were within 0.38 eV, but 19 missed by over 1 eV, and the worst by 3.9 eV. Sorted afterwards, those with a face that is said to be made neutral by a partly filled plane, or with a warning of a field, did no better than predicting no change, and those with a gap of over 6 eV were about 1.2 eV off. The work and the dipole are unchecked. About a fifth of the library was added after this comparison: most of its magnets, ordered alloys and semimetals, every crystal of over 24 atoms, and those with Pr, Nd or a noble gas.", "properties": {"valence offset": {"bar": "missed, with a mean error in a change of 0.92 eV, against a bar of 0.35 and 1.76 for predicting no change", "least_change_taken_as_resolved": "0.95 eV"}, "conduction offset": {"bar": "missed, with a mean error in a change of 0.70 eV, against a bar of 0.35 and 1.42 for predicting no change", "least_change_taken_as_resolved": "0.95 eV"}}}, "known_limit": "Our DFT code often warns that a k-mesh, which is shifted off Γ, lacks the crystal's symmetry. For 107 bulk crystals with that warning, the HSE06 gaps were within 0.1 eV of VASP's. Its effect on the slabs is untested.", "warnings": ["Nothing tests how far the two crystals would react in time, or whether this interface could be grown. Other faces, endings or oxygen contents can give very different values."], "substrate": {"formula": "CuGaSe2", "space_group": "I-42d", "lattice_lengths_A": [5.594, 5.594, 11.04], "face": "(101)", "cells_in_the_ending": 1, "outer_planes_before_relaxing": "Cu, Se at 0.6 Å, Cu at 1.2 Å, Se at 1.9 Å", "on_the_relaxed_bare_face": "each element's outermost atom lies at a depth of 0.0 Å for Se, 0.6 Å for Cu and 2.1 Å for Ga", "hse06_gap_eV": 1.36, "r2scan_rvv10_gap_without_spin_orbit_coupling_eV": 0.59, "spin_orbit_coupling_included": true, "bare_ionisation_energy_eV": 5.54, "bare_electron_affinity_eV": 4.18}, "film": {"formula": "AgGaS2", "space_group": "I-42d", "lattice_lengths_A": [5.735, 5.735, 10.313], "face": "(101)", "cells_in_the_ending": 1, "outer_planes_before_relaxing": "S, Ga at 0.4 Å, S at 1.1 Å, Ga at 1.7 Å", "on_the_relaxed_bare_face": "each element's outermost atom lies at a depth of 0.0 Å for S, 1.0 Å for Ga and 2.8 Å for Ag", "note": "The lattice lengths are the unstrained crystal's, and the bare levels the strained film's.", "hse06_gap_eV": 2.27, "r2scan_rvv10_gap_without_spin_orbit_coupling_eV": 1.56, "spin_orbit_coupling_included": true, "bare_ionisation_energy_eV": 6.62, "bare_electron_affinity_eV": 4.35}, "fit": "1 cell of AgGaS₂(101) on 1 of CuGaSe₂(101), with [010] along [010], in 34.6 Å² and 80 atoms; the film is strained by +4.9% and −2.5% in the plane and −0.7% along its normal", "values": {"valence_offset_eV": -0.83, "conduction_offset_eV": 0.08, "work_of_separation_J_per_m2": 1.31, "shortest_distance_across_A": 2.27, "interface_dipole_eV": 0.25, "alignment": "between types I and II, as the two conduction edges are nearly level"}, "standard_errors": {}, "definitions": {"valence_offset_eV": "The film's valence edge less the substrate's.", "conduction_offset_eV": "The film's conduction edge less the substrate's.", "work_of_separation_J_per_m2": "The energy to part the interface into two relaxed slabs, with the film still strained.", "shortest_distance_across_A": "The shortest distance between an atom of the substrate and one of the film.", "interface_dipole_eV": "How far joining raises the film's levels against the substrate's, from where a common vacuum level puts them."}, "search": ["the learned potential PET-MAD, with D3's dispersion, relaxed 128 placings of 4 pairs of endings, and has a work of separation of 1.31 J/m² for this one", "CuGaSe₂ ends, before relaxing and in one cell of its face, in Cu, Se at 0.6 Å, Cu at 1.2 Å, Se at 1.9 Å", "AgGaS₂ ends, before relaxing and in one cell of its face, in S, Ga at 0.4 Å, S at 1.1 Å, Ga at 1.7 Å"], "other_endings": ["in the same DFT with CuGaSe₂ ending in Se, Ga at 0.6 Å, Se at 1.3 Å, Ga at 1.9 Å and AgGaS₂ ending in Ag, S at 0.6 Å, Ag at 1.3 Å, S at 2.1 Å, which ranks 0.19 J/m² behind: valence offset −0.84 eV, conduction offset +0.07 eV, dipole −0.26 eV and work of separation 1.11 J/m², with a bare ionisation energy of 5.65 eV for CuGaSe₂, a bare ionisation energy of 6.23 eV for AgGaS₂ and S–Ga nearest across (its joined cell's furthest atom, of Ag, moved 0.19 Å)", "in the same DFT with CuGaSe₂ ending in Se, Ga at 0.6 Å, Se at 1.3 Å, Ga at 1.9 Å, which ranks 0.28 J/m² behind: valence offset −0.79 eV, conduction offset +0.12 eV, dipole +0.19 eV and work of separation 1.03 J/m², with a bare ionisation energy of 5.65 eV for CuGaSe₂ and S–Ga nearest across (its joined cell's furthest atom, of Ga, moved 0.26 Å)"], "bonding": "shortest distance across 2.27 Å (S–Cu, the film's atom first); contacts within 1.17 times their covalent radii and 0.7 Å of both atoms' shortest: S–Cu 8.7 per nm² at 2.27–2.31 Å, Ga–Se 2.9 per nm² at 2.41 Å", "structure": {"cell_A": [[5.594, 0.0, 0.0], [2.797, 6.188, 0.0], [0.0, 0.0, 64.0]], "symbols": "Se Ga Se Ga Se Cu Se Cu Se Ga Se Ga Se Cu Se Cu Se Ga Se Ga Se Cu Se Cu Se Ga Se Ga Se Cu Se Cu Se Ga Se Ga Se Cu Se Cu Ag S Ag S Ga S Ga S Ag S Ag S Ga S Ga S Ag S Ag S Ga S Ga S Ag S Ag S Ga S Ga S Ag S Ag S Ga S Ga S", "substrate_atoms": 40, "positions_from_the_learned_potential_A": [[4.21, 5.31, 7.72], [2.4, 0.84, 8.9], [6.91, 2.91, 8.73], [2.79, 4.66, 9.5], [4.28, 0.42, 10.28], [5.71, 2.34, 10.72], [4.2, 4.11, 11.42], [5.56, 5.98, 12.03], [1.39, 1.67, 12.65], [2.8, 3.53, 13.29], [6.97, 5.39, 13.92], [5.59, 1.06, 14.54], [4.2, 2.94, 15.18], [5.59, 4.79, 15.79], [1.42, 0.47, 16.41], [2.8, 2.33, 17.04], [6.99, 4.18, 17.64], [2.8, 6.06, 18.28], [4.17, 1.73, 18.91], [5.59, 3.59, 19.53], [4.2, 5.47, 20.17], [2.8, 1.13, 20.78], [1.42, 2.99, 21.4], [2.8, 4.86, 22.03], [4.2, 0.52, 22.63], [5.59, 2.4, 23.27], [4.17, 4.26, 23.9], [5.59, 6.12, 24.52], [1.4, 1.81, 25.16], [2.8, 3.66, 25.77], [7.01, 5.52, 26.39], [5.59, 1.19, 27.02], [4.2, 3.05, 27.61], [5.6, 4.92, 28.27], [1.38, 0.58, 28.88], [2.8, 2.45, 29.49], [6.99, 4.31, 30.16], [2.89, 6.09, 30.81], [4.25, 1.81, 31.32], [5.53, 3.74, 32.07], [5.38, 4.84, 55.83], [3.57, 3.42, 56.28], [5.23, 2.05, 55.04], [7.07, 5.89, 54.56], [2.81, 3.98, 54.25], [1.59, 2.13, 53.53], [2.74, 0.22, 52.92], [4.14, 4.64, 52.48], [5.48, 2.65, 51.71], [3.96, 0.73, 51.06], [2.67, 4.98, 50.42], [1.35, 2.96, 49.63], [2.72, 1.17, 49.19], [4.36, 5.46, 48.57], [5.52, 3.56, 47.95], [4.15, 1.77, 47.51], [8.27, 5.94, 46.72], [6.75, 4.0, 46.08], [2.67, 2.06, 45.44], [1.35, 0.03, 44.66], [5.52, 4.44, 44.21], [4.36, 2.54, 43.59], [5.52, 0.64, 42.98], [6.95, 5.04, 42.53], [2.67, 3.02, 41.75], [1.16, 1.07, 41.11], [5.47, 5.32, 40.47], [4.15, 3.3, 39.68], [5.52, 1.51, 39.24], [7.16, 5.8, 38.62], [2.72, 3.9, 38.01], [1.33, 2.14, 37.54], [2.63, 0.1, 36.84], [3.94, 4.39, 36.12], [5.47, 2.48, 35.48], [4.13, 0.47, 34.79], [2.72, 4.9, 34.26], [1.5, 3.05, 33.61], [2.76, 1.16, 33.1], [4.2, 5.53, 32.57]], "relaxed_positions_A": [[4.21, 5.31, 7.72], [2.4, 0.84, 8.9], [6.91, 2.91, 8.73], [2.79, 4.66, 9.5], [4.28, 0.42, 10.28], [5.71, 2.34, 10.72], [4.2, 4.11, 11.42], [5.56, 5.98, 12.03], [1.39, 1.67, 12.65], [2.8, 3.53, 13.29], [6.97, 5.39, 13.92], [5.59, 1.06, 14.54], [4.2, 2.94, 15.18], [5.59, 4.79, 15.79], [1.42, 0.47, 16.41], [2.8, 2.33, 17.04], [6.99, 4.18, 17.64], [2.8, 6.06, 18.28], [4.17, 1.73, 18.91], [5.59, 3.59, 19.53], [4.2, 5.47, 20.17], [2.8, 1.13, 20.78], [1.42, 2.99, 21.4], [2.8, 4.86, 22.03], [4.2, 0.52, 22.63], [5.59, 2.4, 23.27], [4.17, 4.26, 23.9], [5.59, 6.12, 24.52], [1.4, 1.81, 25.16], [2.8, 3.66, 25.77], [7.01, 5.52, 26.39], [5.6, 1.19, 27.02], [4.2, 3.05, 27.61], [5.61, 4.91, 28.26], [1.38, 0.58, 28.89], [2.8, 2.45, 29.49], [6.99, 4.31, 30.16], [2.88, 6.1, 30.81], [4.24, 1.81, 31.33], [5.54, 3.74, 32.06], [5.38, 4.84, 55.83], [3.57, 3.42, 56.29], [5.23, 2.05, 55.04], [7.07, 5.88, 54.57], [2.81, 3.97, 54.26], [1.59, 2.12, 53.53], [2.74, 0.22, 52.92], [4.14, 4.64, 52.49], [5.48, 2.65, 51.71], [3.96, 0.73, 51.06], [2.67, 4.97, 50.42], [1.35, 2.95, 49.64], [2.72, 1.16, 49.19], [4.36, 5.45, 48.57], [5.52, 3.55, 47.96], [4.15, 1.77, 47.51], [8.27, 5.94, 46.73], [6.75, 3.99, 46.09], [2.67, 2.05, 45.45], [1.35, 0.03, 44.66], [5.52, 4.43, 44.22], [4.36, 2.53, 43.6], [5.52, 0.63, 42.98], [6.95, 5.03, 42.54], [2.67, 3.01, 41.75], [1.16, 1.07, 41.11], [5.47, 5.32, 40.47], [4.15, 3.29, 39.69], [5.52, 1.51, 39.24], [7.16, 5.8, 38.62], [2.72, 3.9, 38.01], [1.33, 2.14, 37.55], [2.63, 0.1, 36.83], [3.93, 4.38, 36.13], [5.48, 2.47, 35.48], [4.12, 0.46, 34.79], [2.72, 4.91, 34.26], [1.49, 3.06, 33.62], [2.74, 1.16, 33.1], [4.19, 5.52, 32.57]], "largest_force_eV_per_A": 0.017}, "run_times": ["structure search with the learned potential PET-MAD and D3 (80 atoms): 285 s on 16 vCPUs (AMD EPYC).", "r²SCAN+rVV10 potentials and edges of a bulk crystal in our DFT code, 2 runs (8 atoms): 6 to 7 s each on 16 vCPUs (AMD EPYC).", "HSE06 band edges of a bulk crystal in our DFT code, 2 runs (8 atoms): 11 to 14 s each on 16 vCPUs (AMD EPYC).", "r²SCAN+rVV10 relaxation of a slab in our DFT code, 7 runs (40 to 80 atoms): 32 to 478 s each on 16 vCPUs (AMD EPYC, Intel Xeon).", "r²SCAN+rVV10 single point of a slab in our DFT code, 7 runs (40 to 80 atoms): 19 to 221 s each on 16 vCPUs (AMD EPYC, Intel Xeon)."]}